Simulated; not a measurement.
{"series": "Wet etching by OH⁻ with N(CH₃)₄⁺, with 3 further water molecules: MH–H with two M′H₃ groups", "what_changes": "the elements M and M′", "about": "These values are gathered from the members' own records, and the series may have further members that aren't given here. A pair of members is compared in the methods that have both. The methods disagree on it if two put it in opposite orders, each by more than any stated margin, and it's otherwise too close to tell if one is within that margin. Signs are counted likewise. A percentage is null where the mean size is within the margin. Agreement between methods doesn't show that they're right.", "quantities": [{"quantity": "the free-energy barrier at 25 °C, in kJ/mol, as the largest rise from the separate reactants, their complex or an intermediate", "methods_and_checks": ["Each cluster is a free molecule, whose name gives the bond that breaks after a dash, or as atoms 1 and 2 of its SMILES, and one step's rate isn't a film's etch rate. The functionals' values are def2-TZVPD single points by PySCF 2.15.1, in SMD water unless another continuum is named, on B3LYP-D4's structures, which a learned potential proposed, and with B3LYP-D4's vibrations. Any CCSD(T) is Psi4 1.11's DLPNO, with MP2's correction to the basis limit and ωB97M-V's solvation. The separate reactants are the cluster alone, and the etchant with its waters, each at 1 mol/L but for water, which is pure. Every method's barrier is along the path whose top is the lowest found by ωB97M-V, though it may start from a minimum beside that path, and every method's highest free energy is on that same path, which needn't be the lowest by the other methods. These calculations missed their check against measurements. ωB97M-V's barriers are 13 kJ/mol (17%) off on average for molecules in water, and order 49 of 53 clearly different pairs rightly, but its differences are about as far off as the measured ones are large. Against films' etch rates it's 27 kJ/mol (30%) off for Si, Ge and their compounds, and 44 (54%) too low for metals' oxides. It orders only 24 of 35 clear pairs of films rightly, and wrongly makes nitride faster than silica in dilute HF, and Ge slower than Si in H₂O₂.", "Water's own path also runs in such a bath, so a barrier above water's doesn't mean that this etchant slows the step.", "The etchant's parts start together, and the cost of bringing them together from a dilute bath is left out."], "members": [{"member": "SiH(SiH₃)₂–H", "note": "Associative. Its zero leaves out the coming together of C₄H₁₂N⁺ and OH⁻ from a dilute bath, whose free energy is +6 kJ/mol by ωB97M-V at 1 mol/L, from three waters round each. Its record lists a doubt.", "ωB97M-V": 66.0, "PBE0-D3(BJ)": 70.6, "r²SCAN-D4": 69.7, "LC-ωPBE-D3(BJ)": 74.4, "ωB97M-V in C-PCM": 63.9}, {"member": "SiH(GeH₃)₂–H", "note": "Associative. Its zero leaves out the coming together of C₄H₁₂N⁺ and OH⁻ from a dilute bath, whose free energy is +6 kJ/mol by ωB97M-V at 1 mol/L, from three waters round each. Its record lists a doubt.", "ωB97M-V": 61.4, "PBE0-D3(BJ)": 67.1, "r²SCAN-D4": 65.3, "LC-ωPBE-D3(BJ)": 69.0, "ωB97M-V in C-PCM": 56.9}, {"member": "GeH(SiH₃)₂–H", "note": "Direct. Its zero leaves out the coming together of C₄H₁₂N⁺ and OH⁻ from a dilute bath, whose free energy is +6 kJ/mol by ωB97M-V at 1 mol/L, from three waters round each. Its record lists a doubt.", "ωB97M-V": 124.4, "PBE0-D3(BJ)": 130.6, "LC-ωPBE-D3(BJ)": 130.9, "ωB97M-V in C-PCM": 128.0}, {"member": "GeH(GeH₃)₂–H", "note": "Direct. Its zero leaves out the coming together of C₄H₁₂N⁺ and OH⁻ from a dilute bath, whose free energy is +6 kJ/mol by ωB97M-V at 1 mol/L, from three waters round each. Its record lists a doubt.", "ωB97M-V": 109.5, "PBE0-D3(BJ)": 111.5, "r²SCAN-D4": 116.7, "LC-ωPBE-D3(BJ)": 114.6, "ωB97M-V in C-PCM": 125.0}]}, {"quantity": "the path's highest free energy above the separate reactants at 25 °C, in kJ/mol", "methods_and_checks": ["Each cluster is a free molecule, whose name gives the bond that breaks after a dash, or as atoms 1 and 2 of its SMILES, and one step's rate isn't a film's etch rate. The functionals' values are def2-TZVPD single points by PySCF 2.15.1, in SMD water unless another continuum is named, on B3LYP-D4's structures, which a learned potential proposed, and with B3LYP-D4's vibrations. Any CCSD(T) is Psi4 1.11's DLPNO, with MP2's correction to the basis limit and ωB97M-V's solvation. The separate reactants are the cluster alone, and the etchant with its waters, each at 1 mol/L but for water, which is pure. Every method's barrier is along the path whose top is the lowest found by ωB97M-V, though it may start from a minimum beside that path, and every method's highest free energy is on that same path, which needn't be the lowest by the other methods. These calculations missed their check against measurements. ωB97M-V's barriers are 13 kJ/mol (17%) off on average for molecules in water, and order 49 of 53 clearly different pairs rightly, but its differences are about as far off as the measured ones are large. Against films' etch rates it's 27 kJ/mol (30%) off for Si, Ge and their compounds, and 44 (54%) too low for metals' oxides. It orders only 24 of 35 clear pairs of films rightly, and wrongly makes nitride faster than silica in dilute HF, and Ge slower than Si in H₂O₂.", "Water's own path also runs in such a bath, so a barrier above water's doesn't mean that this etchant slows the step.", "The etchant's parts start together, and the cost of bringing them together from a dilute bath is left out."], "members": [{"member": "SiH(SiH₃)₂–H", "ωB97M-V": 66.0, "PBE0-D3(BJ)": 70.6, "r²SCAN-D4": 69.7, "LC-ωPBE-D3(BJ)": 74.4, "ωB97M-V in C-PCM": 63.9}, {"member": "SiH(GeH₃)₂–H", "ωB97M-V": 61.4, "PBE0-D3(BJ)": 67.1, "r²SCAN-D4": 65.3, "LC-ωPBE-D3(BJ)": 69.0, "ωB97M-V in C-PCM": 56.9}, {"member": "GeH(SiH₃)₂–H", "ωB97M-V": 124.4, "PBE0-D3(BJ)": 130.6, "LC-ωPBE-D3(BJ)": 130.9, "ωB97M-V in C-PCM": 128.0}, {"member": "GeH(GeH₃)₂–H", "ωB97M-V": 109.5, "PBE0-D3(BJ)": 111.5, "r²SCAN-D4": 116.7, "LC-ωPBE-D3(BJ)": 114.6, "ωB97M-V in C-PCM": 125.0}]}]}